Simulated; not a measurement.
{"reaction": "Co(Me-amd)2 + Si2H6 → CoH(Me-amd) + CH3NC(CH3)N(CH3)SiH2SiH3", "what": "Exchange of ligands in the gas: Me-amd on Co changes places with H on the Si of Si2H6.", "abbreviations": {"Me-amd": "N,N'-dimethylacetamidinate, C4H9N2"}, "about": "One reaction of two uncharged molecules in the gas. The first is a precursor for atomic layer or chemical vapour deposition, a fragment of one or the product of its earlier exchanges, and the other a co-reactant, etchant, by-product or radical that it may meet. Such reactions run where doses overlap, and are only analogues of those on a surface. The reaction was listed by rule, so the same pair may react faster in another way, and its molecules may never have been made. Each is taken as a monomer, though some, such as BH3 and many of Al's, dimerise. Formulas show which atoms are joined, and no multiple bonds.", "method": {"program": "PySCF 2.15.1, in Gaussian basis sets with density fitting. Elements beyond Kr have scalar-relativistic core potentials, and lighter ones no relativity.", "search": "The learned potential OrbMol-v2 searched each molecule's shapes, conformers and spins. It sought the path from random guesses with the bonds half made, and by drawing the free molecules together, and followed each saddle down on both sides. Isomers of one complex are taken to interconvert freely.", "structures": "The lowest few forms of each molecule and the lowest path's saddles were relaxed in ωB97X-D3(BJ), in def2-TZVP with def2-SVP on C and H. So were that path's intermediates, and the reactants' complex and the deepest one where the potential binds them by over 34 kJ/mol, in one whole spin. That functional also gave the harmonic vibrations (by finite differences), the dipoles, the Mayer bond orders and the Hirshfeld charges, whose free atoms are spherical, spin-restricted Hartree–Fock ones.", "energies": "Single points on those structures in def2-TZVPD, with no counterpoise correction. ωB97M-V is the main method, and each molecule has the spin that is lowest in it. Open shells are unrestricted, and so is a singlet saddle, pair's complex or molecule with a partly filled d shell, where ωB97X-D3(BJ) finds that lower. Those states were tested for stability only in that functional, from which the others start. The d⁰ molecules of Cr, Ru and Os were tested too, unless a doubt says otherwise, but are taken as open shells only where all four functionals prefer that by 8 kJ/mol or more, since exact exchange favours it. Other singlet molecules are restricted and untested. r²SCAN has no exact exchange, and usually puts barriers too low. Spin–orbit coupling is left out, but for the levels of free O, OH and halogen atoms, which are from separate first-order PBE0 runs in our DFT code.", "thermal_terms": "Ideal gases at 1 bar, of rigid rotors with unscaled harmonic vibrations, each in one conformer. The entropy of modes under about 100 cm⁻¹ is damped by Grimme's formula. All the methods share these terms."}, "known_errors": ["Against measurements on small molecules, ωB97M-V missed three of our five marks. Its reaction enthalpies are off by 7 kJ/mol on average (8%) in 27 cases with no transition metal, which passed, and by 20 (24%) in 14 with one, which missed. Its 16 rates of abstraction are off threefold on average, which passed. Its 12 other rates are off twentyfold, and their changes between like cases by 106%, which missed. The worst are its only two of transition metals: Ti(NMe2)4 with NH3 is ten million times too slow, for no known reason, and Fe(CO)4 with H2, which changes spin, 20,000 times too fast. Its 20 activation energies are off by 7 kJ/mol (42%), which missed. In that order CCSD(T), which lacks that Ti case, is off by 6%, 16%, elevenfold, eightfold and 21%. Four more cases have no calculated rate. Nearly all the rates are of silanes and germanes, and none is of Mo, W, Ru, Rh or Ir, nor of an exchange between centres, a silylation, an addition to an oxo or a transfer of O.", "In 47 random cases with a rate, most of them small, a separate search from other random starts gave one over ten times higher in 1 (2%), by 300,000 times, and over ten times lower in 2.", "DFT refines only the potential's lowest saddle for a stage, unless that fails. "], "molecules": {"Co(Me-amd)2": {"spin": "quartet", "other_spins_over_it_kJ_mol": {"doublet": {"ωB97M-V": 30.2, "PW6B95-D3(BJ)": 22.3, "PBE0-D3(BJ)": 30.6, "r²SCAN-D4": 2.8}}, "reacting_bonds": ["Co–N 2.03 Å, order 0.54; summed over that group's 2 donor atoms, 1.08"], "charges_e": ["Co +0.37"], "dipole_D": 0.03, "symmetry_number": 4}, "Si2H6": {"spin": "singlet", "reacting_bonds": ["Si–H 1.49 Å, order 0.95"], "charges_e": ["Si +0.20"], "dipole_D": 0.0, "symmetry_number": 6}, "CoH(Me-amd)": {"spin": "quartet", "reacting_bonds": ["Co–H 1.59 Å, order 0.96"], "charges_e": ["Co +0.35"], "dipole_D": 4.06, "symmetry_number": 1}, "CH3NC(CH3)N(CH3)SiH2SiH3": {"spin": "singlet", "reacting_bonds": ["Si–N 1.77 Å, order 0.96; summed over that group's 2 donor atoms, 1.12"], "charges_e": ["Si +0.25"], "dipole_D": 3.74, "symmetry_number": 1}}, "reaction_enthalpy_at_298_K_kJ_mol": {"ωB97M-V": 81.2, "PW6B95-D3(BJ)": 82.5, "PBE0-D3(BJ)": 82.0, "r²SCAN-D4": 91.9, "range": "10.7 kJ/mol, 13% of their mean size", "signs": "agree"}, "of_which_zero_point_kJ_mol": -0.4, "reaction_entropy_at_298_K_J_mol_K": 37.3, "ωB97M-V_reaction_free_energy_at_1_bar_kJ_mol": {"100 °C": 67.1, "200 °C": 63.0, "300 °C": 58.8, "400 °C": 54.6}, "paths": [{"whole_spin": "quartet", "tries": 176, "path": "The lowest found, which DFT didn't confirm whole, so it has no rate. A lower one may exist.", "stages": [{"saddle_between": "the reactants' complex and an intermediate with both the old and the new bonds, by descents on the potential, whose saddle is like this one", "imaginary_mode_cm-1": "60i", "enthalpy_over_the_free_reactants_at_298_K_kJ_mol": {"ωB97M-V": 19.6, "PW6B95-D3(BJ)": 14.2, "PBE0-D3(BJ)": 13.3, "r²SCAN-D4": 12.0, "range": "7.6 kJ/mol, 51% of their mean size", "signs": "agree"}, "of_which_zero_point_kJ_mol": 10.8, "entropy_at_298_K_J_mol_K": -181.9, "parting": ["Co–N 1.93 Å, order 0.58; summed over that group's 2 donor atoms, 0.65", "Si–H 1.52 Å, order 0.71"], "forming": ["Co–H 1.81 Å, order 0.26", "Si–N 2.50 Å, order 0.19"], "other_bonds_between_the_two": ["Co–Si 2.73 Å, order 0.24"], "charge_on_the_first_reactants_atoms_e": 0.08, "spin_on_them": 2.93, "structure_Å": "Co 0.00 0.00 0.00; C 2.86 -1.13 1.27; H 3.28 -2.06 0.83; H 3.39 -0.29 0.80; H 3.11 -1.12 2.34; N 1.45 -0.99 1.02; C 0.56 -1.89 1.43; C 0.94 -3.11 2.22; H 1.57 -3.77 1.60; H 0.07 -3.68 2.57; H 1.55 -2.82 3.10; N -0.68 -1.59 1.05; C -1.82 -2.44 1.32; H -1.74 -3.44 0.84; H -1.99 -2.60 2.40; H -2.72 -1.96 0.92; C -2.43 1.76 -2.87; H -2.37 0.96 -3.63; H -2.23 2.71 -3.40; H -3.47 1.79 -2.50; N -1.47 1.47 -1.83; C -1.36 2.25 -0.78; C -2.11 3.55 -0.60; H -2.84 3.73 -1.40; H -1.40 4.39 -0.59; H -2.64 3.55 0.37; N -0.48 1.86 0.16; C -0.20 2.69 1.31; H 0.57 2.19 1.93; H 0.20 3.68 1.03; H -1.08 2.86 1.95; Si 1.72 2.31 -1.70; H 2.81 2.62 -2.67; H 2.41 2.01 -0.41; H 0.90 3.54 -1.57; Si 0.67 0.44 -2.61; H -0.15 0.54 -3.84; H 0.16 -0.65 -1.68; H 1.89 -0.31 -3.08"}, {"no_saddle_in_DFT": "The potential has one between an intermediate with both the old and the new bonds and the products' complex. Its run crashed, or ran out of time or memory."}], "lowest_complexes_found": [{"what": "the products' complex", "enthalpy_over_the_free_reactants_at_298_K_kJ_mol": {"ωB97M-V": -6.0, "PW6B95-D3(BJ)": -9.6, "PBE0-D3(BJ)": -17.7, "r²SCAN-D4": -24.8, "range": "18.8 kJ/mol, 129% of their mean size", "signs": "agree"}, "entropy_at_298_K_J_mol_K": -177.2, "parting": ["Co–N 2.05 Å, order 0.45", "Si–H 1.86 Å, order 0.29"], "forming": ["Co–H 1.66 Å, order 0.57", "Si–N 1.80 Å, order 0.89"], "other_bonds_between_the_two": ["Co–Si 2.55 Å, order 0.32", "Co–H 1.90 Å, order 0.19"], "charge_on_the_first_reactants_atoms_e": 0.15, "spin_on_them": 2.84}, {"what": "an intermediate with both the old and the new bonds", "enthalpy_over_the_free_reactants_at_298_K_kJ_mol": {"ωB97M-V": 11.4, "PW6B95-D3(BJ)": 4.2, "PBE0-D3(BJ)": -4.8, "r²SCAN-D4": -26.5, "range": "37.9 kJ/mol, 323% of their mean size", "signs": "differ"}, "entropy_at_298_K_J_mol_K": -180.9, "parting": ["Co–N 2.05 Å, order 0.49", "Si–H 1.62 Å, order 0.56"], "forming": ["Co–H 1.74 Å, order 0.37", "Si–N 1.81 Å, order 0.82"], "other_bonds_between_the_two": ["Co–Si 2.47 Å, order 0.52", "Co–Si 2.37 Å, order 0.51"], "charge_on_the_first_reactants_atoms_e": 0.13, "spin_on_them": 2.79}]}], "run_times": ["search over shapes, conformers and spins, with the learned potential OrbMol-v2 (31 atoms): 229 s on 16 vCPUs (AMD EPYC).", "ωB97X-D3(BJ) relaxations and vibrations, and single points in four functionals, in PySCF (31 atoms): 16,410 s on 16 vCPUs (AMD EPYC).", "search over shapes, conformers and spins, with the learned potential OrbMol-v2, 3 runs (8 to 22 atoms): 16 to 92 s each on 4 vCPUs (AMD EPYC, Intel Xeon).", "ωB97X-D3(BJ) relaxations and vibrations, and single points in four functionals, in PySCF (8 atoms): 60 s on 4 vCPUs (AMD EPYC).", "ωB97X-D3(BJ) relaxations and vibrations, and single points in four functionals, in PySCF, 2 runs (17 to 22 atoms): 1,757 to 2,740 s each on 8 vCPUs (AMD EPYC, Intel Xeon).", "search for a reaction's path, with the learned potential OrbMol-v2, 2 runs (39 atoms): 4,074 to 4,120 s each on 16 vCPUs (AMD EPYC).", "ωB97X-D3(BJ) saddle search and vibrations, and single points in four functionals, in PySCF (39 atoms): 18,427 s on 32 vCPUs (AMD EPYC).", "a saddle search in PySCF, with no result as it passed its time limit: 60,004 s on 32 vCPUs (AMD EPYC).", "a saddle search in PySCF, with no result as it passed its time limit: 60,004 s on 60 vCPUs (Intel Xeon).", "ωB97X-D3(BJ) relaxation of a complex, its vibrations, and single points in four functionals, in PySCF, 2 runs (39 atoms): 15,888 to 21,914 s each on 32 vCPUs (AMD EPYC, Intel Xeon)."]}